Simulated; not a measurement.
{"material": "P6₃/mmc Pt₂B(10-10) on Fm-3m Rb₂SnCl₆(111)", "family": "metals on semiconductors and insulators", "design": {"substrate": "Rb2SnCl6", "film": "Pt2B", "fit": 1}, "method": "One abrupt interface between two stoichiometric slabs in vacuum, at 0 K, with the film strained to the substrate. Indices are on the axes of each space group's standard setting. Each crystal was relaxed beforehand in r²SCAN+rVV10 in VASP. The learned potential PET-MAD ranked its faces and endings, and with D3 chose the arrangement, and but for magnetic metals and some other magnets set the film's thinning and inner displacements and each slab's far face, which DFT holds as they are. r²SCAN+rVV10 in our DFT code (PAW, 480 eV, dipole correction) relaxed up to 6 Å on each side of the interface, and the same atoms of each slab alone, for up to three pairs of endings. The values are those of the pair with the highest work of separation less the cost of its two cuts, which is the potential's less what the bare slabs gain in DFT. Band edges are those of the unstrained bulk crystals in HSE06, plus any spin–orbit shift from r²SCAN in VASP, lined up by the atoms' potentials in each slab's middle, and followed to the interface along any field there.", "check_against_measurements": {"summary": "The barriers were compared with published measurements on 249 pairs, whatever face was measured and with a pair's two barriers related by its measured gap, and were 0.45 eV off for electrons and 0.53 for holes (root mean square), with the largest misses on wide gaps. Their differences between two substrates under one metal beat predicting none, though for electrons only narrowly without the gaps of over 5 eV, but those between two metals on one substrate didn't: they were 0.44 eV off against 0.38, though 70% of those measured at 0.2 eV or more had the right sign. The works were compared with those of 62 pairs, mostly from liquid drops on ceramics or glass and then raised by 28% (the median by which the solid metals' calculated surface energies exceed their liquids' measured surface tensions), and were 0.76 J/m² too high on average, most of all on nitrides, SiC and diamond, and their differences were worse than predicting none (1.04 against 0.54 J/m²). The dipole is unchecked. Where two metals' barriers were calculated to differ by 0.65 eV or more, the measured difference was typically a third of that, so a ranking of metals is the calculation's, and may not hold in real contacts. The 25 electron barriers that were calculated at 0.6 eV or less, with 1.5 eV or more for holes, were 0.5 eV too low on average. About a fifth of the library was added after this comparison: most of its magnets, ordered alloys and semimetals, every crystal of over 24 atoms, and those with Pr, Nd or a noble gas. Eleven electron barriers with those metals, seven of them Cr's, were then 0.77 eV off, or 0.43 without Cr on BN, which was 2.2 eV too low. Three more were stopped unfinished.", "properties": {"electron barrier": {"bar": "missed, with an error in a change of substrate of 0.63 eV, against a bar of 0.40 and 1.31 for predicting no change", "least_change_taken_as_resolved": "0.65 eV"}, "hole barrier": {"bar": "missed, with an error in a change of substrate of 0.80 eV, against a bar of 0.40 and 1.71 for predicting no change", "least_change_taken_as_resolved": "0.8 eV"}}, "failed": {"a barrier's change between two metals on one substrate": "an error of 0.44 eV, against a bar of 0.40 and 0.38 for predicting no change", "work of separation": "an error in a change of 1.04 J/m², against a bar of 0.45 and 0.54 for predicting no change"}}, "known_limit": "Against measurements of liquid metals on crystals with a gap, this method's works of separation did worse than predicting no change. They are those of ideal, clean faces, and can be many times the measured ones, above all on diamond, SiC and nitrides. Our DFT code often warns that a k-mesh, which is shifted off Γ, lacks the crystal's symmetry. For 107 bulk crystals with that warning, the HSE06 gaps were within 0.1 eV of VASP's. Its effect on the slabs is untested.", "warnings": ["Nothing tests how far the two crystals would react in time, or whether this interface could be grown. Other faces, endings or oxygen contents can give very different values."], "caution": "Some of these results are doubtful; see the notes after them.", "substrate": {"formula": "Rb2SnCl6", "space_group": "Fm-3m", "lattice_lengths_A": [10.023, 10.023, 10.023], "face": "(111)", "cells_in_the_ending": 1, "outer_planes_before_relaxing": "RbCl₃, Sn at 1.4 Å, RbCl₃ at 2.9 Å", "on_the_relaxed_bare_face": "each element's outermost atom lies at a depth of 0.0 Å for Cl, 0.2 Å for Rb and 1.4 Å for Sn", "hse06_gap_eV": 3.78, "r2scan_rvv10_gap_without_spin_orbit_coupling_eV": 2.93, "spin_orbit_coupling_included": true, "bare_ionisation_energy_eV": 7.71, "bare_electron_affinity_eV": 3.94}, "film": {"formula": "Pt2B", "space_group": "P6_3/mmc", "lattice_lengths_A": [2.923, 2.923, 10.326], "face": "(10-10)", "cells_in_the_ending": 1, "outer_planes_before_relaxing": "Pt₂B, Pt₂B at 0.8 Å, Pt₂B at 2.5 Å", "on_the_relaxed_bare_face": "each element's outermost atom lies at a depth of 0.0 Å for B and 0.1 Å for Pt", "note": "The lattice lengths are the unstrained crystal's, and the bare levels the strained film's.", "bare_work_function_eV": 5.44}, "fit": "4 cells of Pt₂B(10-10) on 3 of Rb₂SnCl₆(111), with [2-42-3] along [1-21], in 130.5 Å² and 228 atoms; the film is strained by +5.0% and +2.9% in the plane and −5.7% along its normal", "values": {"electron_barrier_eV": 0.75, "hole_barrier_eV": 3.02, "work_of_separation_J_per_m2": 0.37, "shortest_distance_across_A": 3.1, "interface_dipole_eV": 0.75}, "standard_errors": {}, "definitions": {"electron_barrier_eV": "The substrate's conduction edge less the Fermi level.", "hole_barrier_eV": "The Fermi level less the substrate's valence edge.", "work_of_separation_J_per_m2": "The energy to part the interface into two relaxed slabs, with the film still strained.", "shortest_distance_across_A": "The shortest distance between an atom of the substrate and one of the film.", "interface_dipole_eV": "How far joining raises the film's levels against the substrate's, from where a common vacuum level puts them."}, "search": ["the learned potential PET-MAD, with D3's dispersion, relaxed 32 placings, and has a work of separation of 0.40 J/m² for this one", "Rb₂SnCl₆ ends, before relaxing and in one cell of its face, in RbCl₃, Sn at 1.4 Å, RbCl₃ at 2.9 Å", "Pt₂B ends, before relaxing and in one cell of its face, in Pt₂B, Pt₂B at 0.8 Å, Pt₂B at 2.5 Å"], "other_endings": [], "bonding": "shortest distance across 3.10 Å (Pt–Cl, the film's atom first); contacts within 1.17 times their covalent radii and 0.7 Å of both atoms' shortest: Pt–Rb 4.6 per nm² at 3.46–4.10 Å, B–Rb 0.8 per nm² at 3.52 Å", "structure": {"cell_A": [[0.0, 12.275, 0.0], [-10.631, -6.138, 0.0], [0.0, 0.0, 48.0]], "symbols": "Rb Cl Cl Cl Sn Cl Cl Cl Rb Rb Cl Cl Cl Sn Cl Cl Cl Rb Rb Cl Cl Cl Sn Cl Cl Cl Rb Rb Cl Cl Cl Sn Cl Cl Cl Rb Rb Cl Cl Cl Sn Cl Cl Cl Rb Rb Cl Cl Cl Sn Cl Cl Cl Rb Rb Cl Cl Cl Sn Cl Cl Cl Rb Rb Cl Cl Cl Sn Cl Cl Cl Rb Rb Cl Cl Cl Sn Cl Cl Cl Rb Rb Cl Cl Cl Sn Cl Cl Cl Rb Rb Cl Cl Cl Sn Cl Cl Cl Rb Rb Cl Cl Cl Sn Cl Cl Cl Rb Pt Pt B Pt Pt B Pt Pt B Pt Pt B Pt Pt B Pt Pt B Pt Pt B Pt Pt B Pt Pt B Pt Pt B Pt Pt B Pt Pt B Pt Pt B Pt Pt B Pt Pt B Pt Pt B Pt Pt B Pt Pt B Pt Pt B Pt Pt B Pt Pt B Pt Pt B Pt Pt B Pt Pt B Pt Pt B Pt Pt B Pt Pt B Pt Pt B Pt Pt B Pt Pt B Pt Pt B Pt Pt B Pt Pt B Pt Pt B Pt Pt B Pt Pt B Pt Pt B Pt Pt B Pt Pt B Pt Pt B", "substrate_atoms": 108, "positions_from_the_learned_potential_A": [[-7.09, 4.09, 7.43], [-1.74, 1.0, 7.27], [-3.54, 4.13, 7.27], [-5.35, 1.01, 7.27], [-7.09, -0.0, 8.65], [-8.91, 5.15, 10.1], [-7.09, 1.98, 10.1], [-5.26, 5.14, 10.09], [-3.54, 2.05, 10.17], [-7.09, 0.0, 13.04], [-5.27, 3.04, 13.07], [-3.54, 0.05, 13.07], [-1.82, 3.04, 13.07], [-3.54, 2.05, 14.49], [-1.82, 1.05, 15.9], [-3.54, 4.04, 15.9], [-5.27, 1.05, 15.9], [-7.09, 4.09, 15.93], [-3.54, 2.05, 18.83], [-8.81, 5.09, 18.86], [-7.09, 2.1, 18.86], [-5.36, 5.09, 18.86], [-7.09, 4.09, 20.27], [-5.36, 3.09, 21.68], [-7.09, 6.09, 21.68], [-8.81, 3.09, 21.68], [-7.09, 0.0, 21.72], [-7.1, 4.08, 24.56], [-1.68, 1.03, 24.65], [-3.57, 4.13, 24.72], [-5.34, 0.95, 24.67], [-7.05, 0.0, 26.15], [-8.87, 5.13, 27.48], [-7.02, 2.08, 27.44], [-5.15, 5.12, 27.65], [-3.45, 1.98, 27.37], [-0.0, 4.09, 7.43], [-5.29, 7.14, 7.27], [-7.09, -2.01, 7.27], [-8.89, -5.13, 7.27], [-10.63, 6.14, 8.65], [-1.83, 5.15, 10.1], [-0.0, 1.98, 10.1], [-8.8, -0.99, 10.09], [-7.09, -4.09, 10.17], [0.0, 0.0, 13.04], [-8.81, -3.09, 13.07], [-7.09, 6.19, 13.07], [-5.36, 9.18, 13.07], [-7.09, -4.09, 14.49], [-5.36, 7.19, 15.9], [-7.09, -2.1, 15.9], [-8.81, 7.19, 15.9], [-10.63, -2.05, 15.93], [-7.09, -4.09, 18.83], [-1.73, 5.09, 18.86], [0.0, 2.1, 18.86], [-8.9, -1.05, 18.86], [0.0, 4.09, 20.27], [-8.9, -3.04, 21.68], [0.0, 6.09, 21.68], [-1.73, 3.09, 21.68], [0.0, 0.0, 21.72], [-10.61, -2.06, 24.57], [-5.32, 7.07, 24.74], [-7.09, -2.02, 24.76], [-8.89, -5.1, 24.67], [-10.6, 6.15, 26.09], [-1.67, 5.18, 27.4], [-10.63, -4.14, 27.53], [-8.75, -0.96, 27.66], [-7.09, 8.17, 27.4], [-3.54, -2.05, 7.43], [-8.83, 1.0, 7.27], [-0.0, 10.27, 7.27], [-1.81, 7.15, 7.27], [-3.54, 6.14, 8.65], [-5.37, -0.99, 10.1], [-3.55, 8.12, 10.1], [-1.72, 11.28, 10.09], [-10.63, 2.05, 10.17], [-3.54, 6.14, 13.04], [-1.73, 9.18, 13.07], [-10.63, 0.05, 13.07], [-8.9, 3.04, 13.07], [-10.63, 2.05, 14.49], [-8.9, 1.05, 15.9], [-10.63, 4.04, 15.9], [-1.73, 7.19, 15.9], [-3.54, 10.23, 15.93], [-10.63, 2.05, 18.83], [-5.27, -1.05, 18.86], [-3.54, 8.23, 18.86], [-1.82, 11.23, 18.86], [-3.54, 10.23, 20.27], [-1.82, 9.23, 21.68], [-3.54, -0.05, 21.68], [-5.27, 9.23, 21.68], [-3.54, 6.14, 21.72], [-3.54, -2.04, 24.57], [-8.81, 0.94, 24.72], [-10.6, 4.18, 24.61], [-1.86, 7.16, 24.59], [-3.5, 6.15, 26.1], [-5.3, -0.99, 27.56], [-3.52, 8.16, 27.48], [-1.74, 11.26, 27.41], [-0.05, 8.27, 27.26], [-7.32, -1.27, 40.55], [-8.73, 1.16, 40.55], [-5.36, 7.62, 40.5], [-4.74, -2.68, 40.14], [-3.34, 7.18, 40.15], [-6.69, 0.71, 40.73], [-5.98, -0.54, 38.22], [-7.4, 1.95, 38.21], [-4.03, 8.38, 38.41], [-3.39, -1.92, 37.61], [-2.02, 7.94, 37.62], [-5.36, 1.48, 37.64], [-7.32, -1.31, 35.9], [-8.72, 1.17, 35.9], [-5.36, 7.61, 35.92], [-4.73, -2.66, 35.2], [-3.33, 7.14, 35.2], [-6.69, 0.71, 35.18], [-6.14, -0.56, 33.4], [-7.46, 1.84, 33.46], [-3.97, 8.28, 33.34], [-3.4, -1.92, 32.9], [-1.91, 7.89, 32.87], [-5.46, 1.39, 32.79], [-8.42, -0.33, 30.6], [-9.95, 1.95, 30.6], [-6.11, -3.45, 30.7], [-5.46, -1.47, 30.71], [-4.04, 8.37, 30.85], [-7.91, 1.67, 30.48], [-9.98, -2.8, 40.55], [-0.75, 5.77, 40.55], [-8.02, 6.08, 40.5], [-7.39, -4.22, 40.14], [-6.0, 5.64, 40.15], [-9.35, -0.82, 40.73], [-8.64, -2.07, 38.22], [-10.06, 0.42, 38.21], [-6.69, 6.84, 38.41], [-6.05, -3.46, 37.61], [-4.68, 6.41, 37.62], [-8.02, -0.06, 37.64], [-9.98, -2.84, 35.9], [-0.74, 5.78, 35.9], [-8.02, 6.07, 35.92], [-7.39, -4.2, 35.2], [-5.99, 5.6, 35.2], [-9.35, -0.83, 35.18], [-8.75, -2.07, 33.44], [-10.05, 0.36, 33.48], [-6.64, 6.82, 33.43], [-6.02, -3.47, 32.9], [-4.59, 6.29, 32.83], [-8.1, -0.15, 32.63], [-0.52, 4.28, 30.82], [-1.95, 6.6, 30.48], [-8.79, -4.97, 30.68], [-8.12, -3.0, 30.79], [-6.74, 6.85, 30.81], [-10.54, 0.07, 30.47], [-2.0, 1.8, 40.55], [-3.41, 4.23, 40.55], [-0.05, 10.68, 40.5], [-10.05, -5.75, 40.14], [-8.65, 4.11, 40.15], [-1.38, 3.78, 40.73], [-0.67, 2.53, 38.22], [-2.09, 5.02, 38.21], [-9.35, 5.31, 38.41], [-8.71, -4.99, 37.61], [-7.33, 4.87, 37.62], [-0.04, 4.54, 37.64], [-2.01, 1.76, 35.9], [-3.4, 4.24, 35.9], [-0.04, 10.68, 35.92], [-10.04, -5.73, 35.2], [-8.65, 4.07, 35.2], [-1.37, 3.77, 35.18], [-0.78, 2.55, 33.42], [-2.09, 4.96, 33.48], [-9.32, 5.31, 33.36], [-8.72, -4.94, 32.9], [-7.25, 4.86, 32.89], [-0.09, 4.52, 32.82], [-3.21, 2.78, 30.87], [-4.63, 5.15, 30.36], [-0.82, -0.39, 30.68], [-0.17, 1.59, 30.72], [-9.38, 5.31, 30.86], [-2.6, 4.73, 30.55], [-4.66, 0.26, 40.55], [-6.07, 2.7, 40.55], [-2.71, 9.15, 40.5], [-2.08, -1.15, 40.14], [-0.68, 8.71, 40.15], [-4.03, 2.25, 40.73], [-3.32, 1.0, 38.22], [-4.74, 3.49, 38.21], [-1.38, 9.91, 38.41], [-0.73, -0.39, 37.61], [-9.99, 3.34, 37.62], [-2.7, 3.01, 37.64], [-4.67, 0.23, 35.9], [-6.06, 2.71, 35.9], [-2.7, 9.14, 35.92], [-2.07, -1.13, 35.2], [-0.68, 8.67, 35.2], [-4.03, 2.24, 35.18], [-3.47, 1.0, 33.43], [-4.8, 3.39, 33.47], [-1.35, 9.89, 33.42], [-0.77, -0.34, 32.89], [-9.93, 3.34, 32.9], [-2.78, 2.98, 32.89], [-5.8, 1.25, 30.77], [-7.3, 3.55, 30.54], [-3.45, -1.92, 30.69], [-2.82, 0.07, 30.76], [-1.39, 9.9, 30.81], [-5.27, 3.26, 30.59]], "relaxed_positions_A": [[-7.09, 4.09, 7.43], [-1.74, 1.0, 7.27], [-3.54, 4.13, 7.27], [-5.35, 1.01, 7.27], [-7.09, -0.0, 8.65], [-8.91, 5.15, 10.1], [-7.09, 1.98, 10.1], [-5.26, 5.14, 10.09], [-3.54, 2.05, 10.17], [-7.09, 0.0, 13.04], [-5.27, 3.04, 13.07], [-3.54, 0.05, 13.07], [-1.82, 3.04, 13.07], [-3.54, 2.05, 14.49], [-1.82, 1.05, 15.9], [-3.54, 4.04, 15.9], [-5.27, 1.05, 15.9], [-7.09, 4.09, 15.93], [-3.54, 2.05, 18.83], [-8.81, 5.09, 18.86], [-7.09, 2.1, 18.86], [-5.36, 5.09, 18.86], [-7.09, 4.09, 20.27], [-5.36, 3.09, 21.68], [-7.09, 6.09, 21.68], [-8.81, 3.09, 21.68], [-7.09, 0.0, 21.72], [-7.09, 4.08, 24.6], [-1.68, 1.03, 24.63], [-3.56, 4.14, 24.63], [-5.36, 0.93, 24.64], [-7.07, -0.02, 26.13], [-8.89, 5.1, 27.46], [-7.05, 2.04, 27.42], [-5.22, 5.11, 27.51], [-3.5, 2.0, 27.3], [-0.0, 4.09, 7.43], [-5.29, 7.14, 7.27], [-7.09, -2.01, 7.27], [-8.89, -5.13, 7.27], [-10.63, 6.14, 8.65], [-1.83, 5.15, 10.1], [-0.0, 1.98, 10.1], [-8.8, -0.99, 10.09], [-7.09, -4.09, 10.17], [0.0, 0.0, 13.04], [-8.81, -3.09, 13.07], [-7.09, 6.19, 13.07], [-5.36, 9.18, 13.07], [-7.09, -4.09, 14.49], [-5.36, 7.19, 15.9], [-7.09, -2.1, 15.9], [-8.81, 7.19, 15.9], [-10.63, -2.05, 15.93], [-7.09, -4.09, 18.83], [-1.73, 5.09, 18.86], [0.0, 2.1, 18.86], [-8.9, -1.05, 18.86], [0.0, 4.09, 20.27], [-8.9, -3.04, 21.68], [0.0, 6.09, 21.68], [-1.73, 3.09, 21.68], [0.0, 0.0, 21.72], [-10.62, -2.06, 24.59], [-5.29, 7.1, 24.66], [-7.09, -2.03, 24.73], [-8.89, -5.13, 24.67], [-10.61, 6.14, 26.08], [-1.73, 5.11, 27.36], [-10.62, -4.15, 27.52], [-8.78, -0.99, 27.6], [-7.06, 8.13, 27.37], [-3.54, -2.05, 7.43], [-8.83, 1.0, 7.27], [-0.0, 10.27, 7.27], [-1.81, 7.15, 7.27], [-3.54, 6.14, 8.65], [-5.37, -0.99, 10.1], [-3.55, 8.12, 10.1], [-1.72, 11.28, 10.09], [-10.63, 2.05, 10.17], [-3.54, 6.14, 13.04], [-1.73, 9.18, 13.07], [-10.63, 0.05, 13.07], [-8.9, 3.04, 13.07], [-10.63, 2.05, 14.49], [-8.9, 1.05, 15.9], [-10.63, 4.04, 15.9], [-1.73, 7.19, 15.9], [-3.54, 10.23, 15.93], [-10.63, 2.05, 18.83], [-5.27, -1.05, 18.86], [-3.54, 8.23, 18.86], [-1.82, 11.23, 18.86], [-3.54, 10.23, 20.27], [-1.82, 9.23, 21.68], [-3.54, -0.05, 21.68], [-5.27, 9.23, 21.68], [-3.54, 6.14, 21.72], [-3.54, -2.06, 24.6], [-8.82, 0.93, 24.69], [-10.6, 4.17, 24.61], [-1.84, 7.14, 24.59], [-3.53, 6.13, 26.06], [-5.32, -1.0, 27.54], [-3.52, 8.13, 27.46], [-1.76, 11.26, 27.39], [-0.04, 8.24, 27.3], [-7.34, -1.18, 40.53], [-8.75, 1.25, 40.53], [-5.39, 7.71, 40.48], [-4.76, -2.59, 40.12], [-3.36, 7.27, 40.13], [-6.71, 0.81, 40.72], [-6.0, -0.45, 38.2], [-7.42, 2.04, 38.2], [-4.05, 8.47, 38.39], [-3.41, -1.83, 37.59], [-2.04, 8.03, 37.6], [-5.38, 1.57, 37.62], [-7.35, -1.22, 35.88], [-8.74, 1.26, 35.88], [-5.38, 7.7, 35.9], [-4.75, -2.57, 35.18], [-3.36, 7.23, 35.18], [-6.71, 0.8, 35.16], [-6.18, -0.48, 33.39], [-7.52, 1.9, 33.44], [-4.01, 8.44, 33.43], [-3.44, -1.77, 32.9], [-1.94, 8.02, 32.88], [-5.51, 1.47, 32.77], [-8.44, -0.42, 30.63], [-9.94, 1.89, 30.68], [-6.02, -3.5, 30.67], [-5.37, -1.51, 30.76], [-3.95, 8.34, 30.81], [-7.89, 1.56, 30.53], [-10.0, -2.71, 40.53], [-0.78, 5.86, 40.53], [-8.04, 6.17, 40.48], [-7.42, -4.13, 40.12], [-6.02, 5.73, 40.13], [-9.37, -0.73, 40.72], [-8.66, -1.98, 38.2], [-10.08, 0.51, 38.2], [-6.71, 6.93, 38.39], [-6.07, -3.37, 37.59], [-4.7, 6.5, 37.6], [-8.04, 0.03, 37.62], [-10.0, -2.75, 35.88], [-0.77, 5.87, 35.88], [-8.04, 6.17, 35.9], [-7.41, -4.11, 35.18], [-6.01, 5.69, 35.18], [-9.37, -0.74, 35.16], [-8.82, -2.0, 33.4], [-10.14, 0.4, 33.45], [-6.67, 6.93, 33.45], [-6.07, -3.31, 32.9], [-4.59, 6.47, 32.86], [-8.16, -0.07, 32.66], [-0.51, 4.18, 30.75], [-1.96, 6.51, 30.64], [-8.69, -5.03, 30.68], [-8.03, -3.04, 30.83], [-6.63, 6.82, 30.81], [-10.54, -0.01, 30.52], [-2.03, 1.89, 40.53], [-3.43, 4.32, 40.53], [-0.07, 10.77, 40.48], [-10.07, -5.66, 40.12], [-8.68, 4.2, 40.13], [-1.4, 3.87, 40.72], [-0.69, 2.62, 38.2], [-2.11, 5.11, 38.2], [-9.37, 5.4, 38.39], [-8.73, -4.9, 37.59], [-7.36, 4.97, 37.6], [-0.07, 4.63, 37.62], [-2.03, 1.85, 35.88], [-3.42, 4.33, 35.88], [-0.06, 10.77, 35.9], [-10.07, -5.64, 35.18], [-8.67, 4.16, 35.18], [-1.4, 3.86, 35.16], [-0.83, 2.61, 33.4], [-2.17, 5.01, 33.46], [-9.33, 5.39, 33.42], [-8.76, -4.83, 32.91], [-7.26, 4.98, 32.88], [-0.17, 4.58, 32.76], [-3.19, 2.65, 30.8], [-4.63, 5.01, 30.57], [-0.72, -0.43, 30.66], [-0.07, 1.55, 30.78], [-9.28, 5.27, 30.83], [-2.58, 4.61, 30.55], [-4.68, 0.36, 40.53], [-6.09, 2.79, 40.53], [-2.73, 9.24, 40.48], [-2.1, -1.06, 40.12], [-0.7, 8.8, 40.13], [-4.06, 2.34, 40.72], [-3.35, 1.09, 38.2], [-4.77, 3.58, 38.2], [-1.4, 10.0, 38.39], [-0.76, -0.3, 37.59], [-10.01, 3.43, 37.6], [-2.72, 3.1, 37.62], [-4.69, 0.32, 35.88], [-6.08, 2.8, 35.88], [-2.72, 9.23, 35.9], [-2.09, -1.04, 35.18], [-0.7, 8.76, 35.18], [-4.05, 2.33, 35.16], [-3.5, 1.07, 33.4], [-4.85, 3.45, 33.44], [-1.38, 9.99, 33.44], [-0.78, -0.23, 32.9], [-9.93, 3.43, 32.89], [-2.83, 3.05, 32.82], [-5.81, 1.13, 30.74], [-7.29, 3.45, 30.66], [-3.36, -1.96, 30.65], [-2.72, 0.02, 30.8], [-1.3, 9.87, 30.83], [-5.25, 3.11, 30.6]], "largest_force_eV_per_A": 0.047}, "notes_on_the_results": {"warnings": ["The joined cell has rearranged, moving an atom of Pt in Pt₂B by 1.5 Å, and another search could end elsewhere.", "Alone, the slab of Pt₂B has rearranged, moving an atom of Pt by 1.5 Å, much as in the joined cell. Its bare levels are that slab's, and the work is measured against it."]}, "run_times": ["structure search with the learned potential PET-MAD and D3 (228 atoms): 683 s on 16 vCPUs (AMD EPYC).", "r²SCAN+rVV10 potentials and edges of a bulk crystal in our DFT code (9 atoms): 10 s on 16 vCPUs (AMD EPYC).", "HSE06 band edges of a bulk crystal in our DFT code (9 atoms): 7 s on 16 vCPUs (AMD EPYC).", "r²SCAN+rVV10 relaxation of a slab in our DFT code, 3 runs (108 to 228 atoms): 90 to 819 s each on 16 vCPUs (AMD EPYC, Intel Xeon).", "r²SCAN+rVV10 single point of a slab in our DFT code (228 atoms): 792 s on 60 vCPUs (Intel Xeon).", "r²SCAN+rVV10 single point of a slab in our DFT code, 2 runs (108 to 120 atoms): 242 to 410 s each on 16 vCPUs (Intel Xeon)."]}